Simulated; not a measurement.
{"series": "Adsorption of CHF3 on β-Ga₂O₃(010)", "what_changes": "how the surface is ended", "about": "These values are gathered from the members' own records, and the series may have further members that aren't given here. A pair of members is compared in the methods that have both. The methods disagree on it if two put it in opposite orders, each by more than any stated margin, and it's otherwise too close to tell if one is within that margin. Signs are counted likewise. A percentage is null where the mean size is within the margin. Agreement between methods doesn't show that they're right.", "quantities": [{"quantity": "adsorption energy, in eV", "methods_and_checks": ["Plane-wave PAW DFT, with one adsorbate in a periodic slab's cell. A learned potential proposed the poses, r²SCAN+rVV10 relaxed the best, and the other functionals took its lowest structure, which they relaxed again on metals and left as it was elsewhere, so another form may be lower in them. Each value is for the lowest structure found in which the adsorbate stays whole, counted from the clean slab and the free adsorbate, and is negative for binding. A member that reacted in every start, or in effect in its lowest structure, is missing. Reactions weren't searched for and no barrier was calculated, so a member with no remark on a lower product may be only metastable too. Members can also differ in their cell, as each one's coverage shows, and unlike surfaces in their slab's thickness and in how fully they're ended."], "members": [{"member": "bare β-Ga₂O₃(010)", "note": "0.7 per nm²; F partly bonded to the surface's Ga at 2.28 Å; counted from a metastable form of the clean slab; its class is unchecked against measurements", "r²SCAN+rVV10": -0.7, "rev-vdW-DF2": -0.44, "RPBE-D3": -0.27, "HSE06-D3": -0.52, "ωB97M-V": -0.67}, {"member": "fluorinated β-Ga₂O₃(010), with 2.9 terminal F and 8.7 bridging F per nm²", "note": "0.7 per nm²; F partly bonded to the surface's Ga at 2.30 Å; counted from a metastable form of the clean slab; its class is unchecked against measurements", "r²SCAN+rVV10": -0.66, "rev-vdW-DF2": -0.46, "RPBE-D3": -0.31, "HSE06-D3": -0.45, "ωB97M-V": -0.63}, {"member": "hydroxylated β-Ga₂O₃(010), with 5.8 terminal OH and 5.8 bridging OH per nm²", "note": "0.7 per nm²; no bond to the surface; counted from a metastable form of the clean slab; its class is unchecked against measurements", "r²SCAN+rVV10": -0.59, "rev-vdW-DF2": -0.42, "RPBE-D3": -0.35, "HSE06-D3": -0.42, "ωB97M-V": -0.57}], "agreement": {"margin": 0.05, "all methods": {"on_each_member's_sign": {"agree": 3, "disagree": 0}, "on_each_pair's_order": {"agree": 0, "disagree": 1, "too_close_to_tell": 2}}, "rev-vdW-DF2 against r²SCAN+rVV10": {"on_each_member's_sign": {"agree": 3, "disagree": 0}, "on_each_pair's_order": {"agree": 0, "disagree": 0, "too_close_to_tell": 3}, "mean_difference": 0.21, "mean_absolute_difference_as_percent_of_the_mean_size": 32.3, "mean_absolute_difference_in_changes_between_members_as_percent_of_their_mean_size": 81.8}, "RPBE-D3 against r²SCAN+rVV10": {"on_each_member's_sign": {"agree": 3, "disagree": 0}, "on_each_pair's_order": {"agree": 0, "disagree": 1, "too_close_to_tell": 2}, "mean_difference": 0.34, "mean_absolute_difference_as_percent_of_the_mean_size": 52.3, "mean_absolute_difference_in_changes_between_members_as_percent_of_their_mean_size": 172.7}, "HSE06-D3 against r²SCAN+rVV10": {"on_each_member's_sign": {"agree": 3, "disagree": 0}, "on_each_pair's_order": {"agree": 1, "disagree": 0, "too_close_to_tell": 2}, "mean_difference": 0.187, "mean_absolute_difference_as_percent_of_the_mean_size": 28.7, "mean_absolute_difference_in_changes_between_members_as_percent_of_their_mean_size": 36.4}, "ωB97M-V against r²SCAN+rVV10": {"on_each_member's_sign": {"agree": 3, "disagree": 0}, "on_each_pair's_order": {"agree": 2, "disagree": 0, "too_close_to_tell": 1}, "mean_difference": 0.0267, "mean_absolute_difference_as_percent_of_the_mean_size": 4.1, "mean_absolute_difference_in_changes_between_members_as_percent_of_their_mean_size": 9.1}}}]}